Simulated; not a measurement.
{"material": "R-3m YOF(0001) on Pnma GeS(100)", "family": "junctions of semiconductors and insulators", "design": {"substrate": "GeS", "film": "YOF", "fit": 1}, "method": "One abrupt interface between two stoichiometric slabs in vacuum, at 0 K, with the film strained to the substrate. Indices are on the axes of each space group's standard setting. Each crystal was relaxed beforehand in r²SCAN+rVV10 in VASP. The learned potential PET-MAD ranked its faces and endings, and with D3 chose the arrangement, and but for magnetic metals and some other magnets set the film's thinning and inner displacements and each slab's far face, which DFT holds as they are. r²SCAN+rVV10 in our DFT code (PAW, 480 eV, dipole correction) relaxed up to 6 Å on each side of the interface, and the same atoms of each slab alone, for up to three pairs of endings. The values are those of the pair with the highest work of separation less the cost of its two cuts, which is the potential's less what the bare slabs gain in DFT. Band edges are those of the unstrained bulk crystals in HSE06, plus any spin–orbit shift from r²SCAN in VASP, lined up by the atoms' potentials in each slab's middle, and followed to the interface along any field there.", "check_against_measurements": {"summary": "The valence offsets were compared with published measurements on 103 pairs, whatever face was measured, and the conduction offsets on 40, many of them derived from measured gaps. They were 0.91 and 0.93 eV off (root mean square). Half of the valence offsets were within 0.38 eV, but 19 missed by over 1 eV, and the worst by 3.9 eV. Sorted afterwards, those with a face that is said to be made neutral by a partly filled plane, or with a warning of a field, did no better than predicting no change, and those with a gap of over 6 eV were about 1.2 eV off. The work and the dipole are unchecked. About a fifth of the library was added after this comparison: most of its magnets, ordered alloys and semimetals, every crystal of over 24 atoms, and those with Pr, Nd or a noble gas.", "properties": {"valence offset": {"bar": "missed, with a mean error in a change of 0.92 eV, against a bar of 0.35 and 1.76 for predicting no change", "least_change_taken_as_resolved": "0.95 eV"}, "conduction offset": {"bar": "missed, with a mean error in a change of 0.70 eV, against a bar of 0.35 and 1.42 for predicting no change", "least_change_taken_as_resolved": "0.95 eV"}}}, "known_limit": "Our DFT code often warns that a k-mesh, which is shifted off Γ, lacks the crystal's symmetry. For 107 bulk crystals with that warning, the HSE06 gaps were within 0.1 eV of VASP's. Its effect on the slabs is untested.", "warnings": ["Nothing tests how far the two crystals would react in time, or whether this interface could be grown. Other faces, endings or oxygen contents can give very different values."], "substrate": {"formula": "GeS", "space_group": "Pnma", "lattice_lengths_A": [10.519, 3.602, 4.409], "face": "(100)", "cells_in_the_ending": 1, "outer_planes_before_relaxing": "GeS, GeS at 2.5 Å", "on_the_relaxed_bare_face": "each element's outermost atom lies at a depth of 0.0 Å for Ge and 0.3 Å for S", "hse06_gap_eV": 1.69, "r2scan_rvv10_gap_without_spin_orbit_coupling_eV": 1.3, "spin_orbit_coupling_included": true, "bare_ionisation_energy_eV": 5.16, "bare_electron_affinity_eV": 3.47}, "film": {"formula": "YOF", "space_group": "R-3m", "lattice_lengths_A": [3.786, 3.786, 18.832], "face": "(0001)", "cells_in_the_ending": 1, "outer_planes_before_relaxing": "F, Y at 1.0 Å, O at 1.6 Å", "on_the_relaxed_bare_face": "each element's outermost atom lies at a depth of 0.0 Å for F, 1.1 Å for Y and 1.7 Å for O", "note": "The lattice lengths are the unstrained crystal's, and the bare levels the strained film's.", "hse06_gap_eV": 6.66, "r2scan_rvv10_gap_without_spin_orbit_coupling_eV": 5.47, "spin_orbit_coupling_included": true, "bare_ionisation_energy_eV": 7.66, "bare_electron_affinity_eV": 1.0}, "fit": "4 cells of YOF(0001) on 3 of GeS(100), with [1-210] along [010], in 47.6 Å² and 132 atoms; the film is strained by +0.9% and −4.9% in the plane and +2.2% along its normal", "values": {"valence_offset_eV": -2.44, "conduction_offset_eV": 2.53, "work_of_separation_J_per_m2": 0.28, "shortest_distance_across_A": 2.89, "interface_dipole_eV": 0.06, "alignment": "straddling (type I), with the lower conduction edge in GeS and the higher valence edge in GeS"}, "standard_errors": {}, "definitions": {"valence_offset_eV": "The film's valence edge less the substrate's.", "conduction_offset_eV": "The film's conduction edge less the substrate's.", "work_of_separation_J_per_m2": "The energy to part the interface into two relaxed slabs, with the film still strained.", "shortest_distance_across_A": "The shortest distance between an atom of the substrate and one of the film.", "interface_dipole_eV": "How far joining raises the film's levels against the substrate's, from where a common vacuum level puts them."}, "search": ["the learned potential PET-MAD, with D3's dispersion, relaxed 32 placings, and has a work of separation of 0.33 J/m² for this one", "GeS ends, before relaxing and in one cell of its face, in GeS, GeS at 2.5 Å", "YOF ends, before relaxing and in one cell of its face, in F, Y at 1.0 Å, O at 1.6 Å"], "other_endings": [], "bonding": "shortest distance across 2.89 Å (F–Ge, the film's atom first); contacts within 1.17 times their covalent radii and 0.7 Å of both atoms' shortest: none", "structure": {"cell_A": [[3.602, 0.0, 0.0], [0.0, 13.228, 0.0], [0.0, 0.0, 57.6]], "symbols": "Ge S S Ge Ge S S Ge Ge S S Ge Ge S S Ge Ge S S Ge Ge S S Ge Ge S S Ge Ge S S Ge Ge S S Ge Ge S S Ge Ge S S Ge Ge S S Ge Ge S S Ge Ge S S Ge Ge S S Ge F Y O O Y F F Y O O Y F F Y O O Y F F Y O O Y F F Y O O Y F F Y O O Y F F Y O O Y F F Y O O Y F F Y O O Y F F Y O O Y F F Y O O Y F F Y O O Y F", "substrate_atoms": 60, "positions_from_the_learned_potential_A": [[2.7, 2.65, 6.51], [0.9, 4.25, 6.82], [2.7, 2.06, 8.85], [0.9, 0.46, 9.15], [2.7, 3.83, 11.87], [0.9, 2.24, 12.17], [2.7, 0.03, 14.24], [0.9, 1.63, 14.53], [2.7, 2.78, 17.13], [0.9, 4.38, 17.42], [2.7, 2.17, 19.49], [0.9, 0.58, 19.79], [2.7, 3.83, 22.39], [0.9, 2.24, 22.68], [2.7, 0.03, 24.75], [0.9, 1.63, 25.05], [2.7, 2.66, 27.87], [0.9, 4.27, 28.13], [2.7, 2.07, 30.21], [0.9, 0.45, 30.48], [2.7, 7.06, 6.51], [0.9, 8.66, 6.82], [2.7, 6.47, 8.85], [0.9, 4.87, 9.15], [2.7, 8.24, 11.87], [0.9, 6.64, 12.17], [2.7, 4.44, 14.24], [0.9, 6.03, 14.53], [2.7, 7.19, 17.13], [0.9, 8.79, 17.42], [2.7, 6.58, 19.49], [0.9, 4.99, 19.79], [2.7, 8.24, 22.39], [0.9, 6.64, 22.68], [2.7, 4.44, 24.75], [0.9, 6.03, 25.05], [2.7, 7.1, 27.68], [0.9, 8.71, 27.93], [2.7, 6.55, 30.05], [0.9, 4.97, 30.43], [2.7, 11.46, 6.51], [0.9, 13.07, 6.82], [2.7, 10.87, 8.85], [0.9, 9.28, 9.15], [2.7, 12.65, 11.87], [0.9, 11.05, 12.17], [2.7, 8.85, 14.24], [0.9, 10.44, 14.53], [2.7, 11.6, 17.13], [0.9, 13.2, 17.42], [2.7, 10.99, 19.49], [0.9, 9.4, 19.79], [2.7, 12.65, 22.39], [0.9, 11.05, 22.68], [2.7, 8.85, 24.75], [0.9, 10.44, 25.05], [2.7, 11.5, 27.84], [0.9, 13.11, 28.13], [2.7, 10.83, 30.16], [0.9, 9.19, 30.33], [2.7, 8.34, 51.09], [0.89, 9.38, 49.98], [0.89, 7.22, 49.38], [0.89, 9.36, 47.69], [2.69, 10.49, 47.11], [2.69, 8.27, 46.01], [2.69, 10.44, 44.66], [2.69, 8.24, 43.57], [0.89, 9.38, 42.98], [2.69, 8.23, 41.26], [0.89, 9.36, 40.68], [0.89, 7.17, 39.59], [0.89, 9.3, 38.21], [2.69, 10.39, 37.14], [2.69, 8.22, 36.53], [2.69, 10.35, 34.83], [2.69, 8.19, 34.27], [0.89, 9.26, 33.12], [0.89, 11.64, 51.09], [2.69, 12.69, 49.98], [2.7, 10.53, 49.38], [2.69, 12.66, 47.69], [0.89, 0.57, 47.11], [0.89, 11.58, 46.01], [0.89, 0.52, 44.66], [0.89, 11.55, 43.57], [2.69, 12.68, 42.98], [0.89, 11.54, 41.26], [2.69, 12.67, 40.68], [2.69, 10.47, 39.59], [2.69, 12.6, 38.21], [0.89, 0.47, 37.14], [0.89, 11.52, 36.54], [0.89, 0.43, 34.86], [0.89, 11.51, 34.26], [2.7, 12.57, 33.14], [2.7, 1.72, 51.09], [0.89, 2.77, 49.98], [0.89, 0.61, 49.38], [0.89, 2.74, 47.69], [2.69, 3.88, 47.11], [2.69, 1.65, 46.01], [2.69, 3.83, 44.66], [2.69, 1.63, 43.57], [0.89, 2.76, 42.98], [2.69, 1.62, 41.26], [0.89, 2.75, 40.68], [0.89, 0.55, 39.59], [0.89, 2.69, 38.21], [2.69, 3.78, 37.14], [2.69, 1.61, 36.55], [2.69, 3.74, 34.84], [2.69, 1.58, 34.27], [0.89, 2.6, 33.13], [0.89, 5.03, 51.09], [2.69, 6.08, 49.98], [2.7, 3.92, 49.38], [2.69, 6.05, 47.69], [0.89, 7.19, 47.11], [0.89, 4.96, 46.01], [0.89, 7.13, 44.66], [0.89, 4.93, 43.57], [2.69, 6.07, 42.98], [0.89, 4.92, 41.26], [2.69, 6.06, 40.68], [2.69, 3.86, 39.59], [2.69, 5.99, 38.21], [0.89, 7.08, 37.14], [0.89, 4.91, 36.54], [0.89, 7.05, 34.83], [0.89, 4.88, 34.26], [2.7, 5.93, 33.13]], "relaxed_positions_A": [[2.7, 2.65, 6.51], [0.9, 4.25, 6.82], [2.7, 2.06, 8.85], [0.9, 0.46, 9.15], [2.7, 3.83, 11.87], [0.9, 2.24, 12.17], [2.7, 0.03, 14.24], [0.9, 1.63, 14.53], [2.7, 2.78, 17.13], [0.9, 4.38, 17.42], [2.7, 2.17, 19.49], [0.9, 0.58, 19.79], [2.7, 3.83, 22.39], [0.9, 2.24, 22.68], [2.7, 0.03, 24.75], [0.9, 1.63, 25.05], [2.7, 2.67, 27.83], [0.9, 4.28, 28.09], [2.7, 2.09, 30.18], [0.9, 0.48, 30.43], [2.7, 7.06, 6.51], [0.9, 8.66, 6.82], [2.7, 6.47, 8.85], [0.9, 4.87, 9.15], [2.7, 8.24, 11.87], [0.9, 6.64, 12.17], [2.7, 4.44, 14.24], [0.9, 6.03, 14.53], [2.7, 7.19, 17.13], [0.9, 8.79, 17.42], [2.7, 6.58, 19.49], [0.9, 4.99, 19.79], [2.7, 8.24, 22.39], [0.9, 6.64, 22.68], [2.7, 4.44, 24.75], [0.9, 6.03, 25.05], [2.7, 7.12, 27.63], [0.9, 8.73, 27.88], [2.7, 6.56, 30.01], [0.9, 4.99, 30.38], [2.7, 11.46, 6.51], [0.9, 13.07, 6.82], [2.7, 10.87, 8.85], [0.9, 9.28, 9.15], [2.7, 12.65, 11.87], [0.9, 11.05, 12.17], [2.7, 8.85, 14.24], [0.9, 10.44, 14.53], [2.7, 11.6, 17.13], [0.9, 13.2, 17.42], [2.7, 10.99, 19.49], [0.9, 9.4, 19.79], [2.7, 12.65, 22.39], [0.9, 11.05, 22.68], [2.7, 8.85, 24.75], [0.9, 10.44, 25.05], [2.7, 11.53, 27.79], [0.9, 13.13, 28.09], [2.7, 10.84, 30.11], [0.9, 9.21, 30.25], [2.7, 8.35, 51.05], [0.9, 9.4, 49.94], [0.9, 7.24, 49.34], [0.89, 9.37, 47.65], [2.69, 10.51, 47.06], [2.69, 8.28, 45.96], [2.69, 10.45, 44.61], [2.69, 8.25, 43.53], [0.89, 9.39, 42.94], [2.69, 8.24, 41.22], [0.89, 9.38, 40.63], [0.89, 7.18, 39.55], [0.89, 9.31, 38.19], [2.69, 10.4, 37.1], [2.69, 8.23, 36.51], [2.69, 10.36, 34.83], [2.69, 8.2, 34.24], [0.89, 9.27, 33.14], [0.9, 11.66, 51.05], [2.7, 12.71, 49.94], [2.7, 10.54, 49.34], [2.69, 12.68, 47.65], [0.89, 0.59, 47.06], [0.89, 11.59, 45.96], [0.89, 0.53, 44.61], [0.89, 11.56, 43.53], [2.69, 12.7, 42.94], [0.89, 11.55, 41.22], [2.69, 12.69, 40.63], [2.69, 10.49, 39.55], [2.69, 12.62, 38.19], [0.89, 0.48, 37.11], [0.89, 11.54, 36.52], [0.89, 0.44, 34.84], [0.89, 11.51, 34.24], [2.69, 12.57, 33.15], [2.7, 1.74, 51.05], [0.9, 2.78, 49.94], [0.9, 0.62, 49.34], [0.89, 2.76, 47.65], [2.69, 3.89, 47.06], [2.69, 1.67, 45.96], [2.69, 3.84, 44.61], [2.69, 1.64, 43.53], [0.89, 2.78, 42.94], [2.69, 1.63, 41.22], [0.89, 2.76, 40.63], [0.89, 0.57, 39.55], [0.89, 2.7, 38.19], [2.69, 3.78, 37.1], [2.69, 1.62, 36.52], [2.69, 3.75, 34.82], [2.69, 1.58, 34.23], [0.89, 2.61, 33.13], [0.9, 5.04, 51.05], [2.7, 6.09, 49.94], [2.7, 3.93, 49.34], [2.69, 6.06, 47.65], [0.89, 7.2, 47.06], [0.89, 4.98, 45.96], [0.89, 7.15, 44.61], [0.89, 4.95, 43.53], [2.69, 6.08, 42.94], [0.89, 4.94, 41.22], [2.69, 6.07, 40.63], [2.69, 3.87, 39.55], [2.69, 6.01, 38.19], [0.89, 7.09, 37.1], [0.89, 4.92, 36.51], [0.89, 7.05, 34.82], [0.89, 4.88, 34.22], [2.69, 5.95, 33.13]], "largest_force_eV_per_A": 0.073}, "run_times": ["structure search with the learned potential PET-MAD and D3 (132 atoms): 379 s on 16 vCPUs (AMD EPYC).", "r²SCAN+rVV10 potentials and edges of a bulk crystal in our DFT code, 2 runs (6 to 8 atoms): 6 to 11 s each on 16 vCPUs (AMD EPYC, Intel Xeon).", "HSE06 band edges of a bulk crystal in our DFT code, 2 runs (6 to 8 atoms): 6 to 9 s each on 16 vCPUs (AMD EPYC).", "r²SCAN+rVV10 relaxation of a slab in our DFT code, 3 runs (60 to 132 atoms): 89 to 533 s each on 16 vCPUs (AMD EPYC).", "r²SCAN+rVV10 single point of a slab in our DFT code, 3 runs (60 to 132 atoms): 38 to 152 s each on 16 vCPUs (AMD EPYC)."]}